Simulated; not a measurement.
{"reaction": "MoOF4 + cyclo[CH2SiH2CH2SiH2] → MoO(CH2SiH2CH2SiH2F)F3", "site": "cyclo[CH2SiH2CH2SiH2] stands for a carbosilane ring of two Si. The surface is a low-k SiOCH.", "what": "Exchange, which opens the ring. It breaks Mo–F and Si–C, and makes Mo–C and Si–F.", "about": "In area-selective deposition, unwanted growth often starts at a few sites or flaws of the surface that should stay bare. This is one first reaction at such a site, of a precursor, a fragment of one, an inhibitor, a co-reactant or a by-product. The second reactant is a small molecule that stands for one site of a surface, and its other groups only cap the bonds that would go on into the solid. It's free in the gas, so it lacks the solid's stiffness, crowding and neighbouring sites, and a cap that bends round and binds can set a value or a trend. Each molecule is taken as a monomer, though some dimerise, as many of Al's do. The entropies and rates are those of two free molecules, so they don't give a chance of sticking to a surface. The reaction was listed by rule, so the same pair may react faster in another way, and its molecules may never have been made. A complex may be held by a cap, and needn't be the lowest. Formulas show which atoms were joined at the start, and no multiple bonds.", "method": {"program": "PySCF 2.15.1, in Gaussian basis sets with density fitting. Elements beyond Kr have scalar-relativistic core potentials, and lighter ones no relativity.", "search": "The learned potential OrbMol-v2 searched each molecule's shapes, conformers and spins. It sought the path from random guesses with the bonds half made, and by drawing the free molecules together, and followed each saddle down on both sides. Isomers of one complex are taken to interconvert freely.", "structures": "The lowest few forms of each molecule and the lowest path's saddles were relaxed in ωB97X-D3(BJ), in def2-TZVP with def2-SVP on C and H. So were that path's intermediates, and the reactants' complex and the deepest one where the potential binds them by over 34 kJ/mol, in one whole spin. That functional also gave the harmonic vibrations (by finite differences), the dipoles, the Mayer bond orders and the Hirshfeld charges, whose free atoms are spherical, spin-restricted Hartree–Fock ones. A structure that is marked as repeated is ωB97X-V's instead, as are its vibrations.", "energies": "Single points on those structures in def2-TZVPD, with no counterpoise correction. ωB97M-V is the main method, and each molecule has the spin that is lowest in it. Open shells are unrestricted, and so is a singlet saddle, pair's complex or molecule with a partly filled d shell, where ωB97X-D3(BJ) finds that lower. Those states were tested for stability only in that functional, from which the others start. The d⁰ molecules of Cr, Ru and Os were tested too, unless a doubt says otherwise, but are taken as open shells only where all four functionals prefer that by 8 kJ/mol or more, since exact exchange favours it. Other singlet molecules are restricted and untested. r²SCAN has no exact exchange, and usually puts barriers too low. Spin–orbit coupling is left out, but for the levels of free O, OH and halogen atoms, which are from separate first-order PBE0 runs in our DFT code.", "CCSD(T)": "On restricted Hartree–Fock orbitals with a frozen core, in def2-TZVPP, plus MP2's change on going to def2-QZVPP. It isn't extrapolated to a complete basis. Transition metals' outer s and p shells, and the d shells of Ga to Br and In to I, are correlated in these valence bases with no counterpoise correction, which overbinds their saddles and complexes (by up to 26 kJ/mol, or 39%, in a few tests in MP2).", "thermal_terms": "Ideal gases at 1 bar, of rigid rotors with unscaled harmonic vibrations, each in one conformer. The entropy of modes under about 100 cm⁻¹ is damped by Grimme's formula. All the methods share these terms.", "rates": "Transition-state theory from the free reactants over each saddle, with Eckart's tunnelling. That is in series with their meeting, as hard spheres 5 Å across, and with the products' parting, by detailed balance with such a meeting (or for a single product, with its falling apart at kT/h). They're forward rates, in the limit of high pressure, with any complex in a steady state. An error of 10 kJ/mol changes one eightfold at 300 °C. The shared entropies' error can be tenfold too, and isn't in the spread."}, "known_errors": ["Against measurements on small molecules, ωB97M-V missed three of our five marks. Its reaction enthalpies are off by 7 kJ/mol on average (8%) in 27 cases with no transition metal, which passed, and by 20 (24%) in 14 with one, which missed. Its 16 rates of abstraction are off threefold on average, which passed. Its 12 other rates are off twentyfold, and their changes between like cases by 106%, which missed. The worst are its only two of transition metals: Ti(NMe2)4 with NH3 is ten million times too slow, for no known reason, and Fe(CO)4 with H2, which changes spin, 20,000 times too fast. Its 20 activation energies are off by 7 kJ/mol (42%), which missed. In that order CCSD(T), which lacks that Ti case, is off by 6%, 16%, elevenfold, eightfold and 21%. Four more cases have no calculated rate. Nearly all the rates are of silanes and germanes, and none is of Mo, W, Ru, Rh or Ir, nor of an exchange between centres, a silylation, an addition to an oxo or a transfer of O.", "In 47 random cases with a rate, most of them small, a separate search from other random starts gave one over ten times higher in 1 (2%), by 300,000 times, and over ten times lower in 2.", "DFT refines only the potential's lowest saddle for a stage, unless that fails. ", "No site's model was checked against a measurement on a surface. So a small difference between two sites may be chance."], "molecules": {"MoOF4": {"spin": "singlet", "reacting_bonds": ["Mo–F 1.84 Å, order 0.90"], "charges_e": ["Mo +1.13"], "dipole_D": 0.24, "symmetry_number": 4}, "cyclo[CH2SiH2CH2SiH2]": {"spin": "singlet", "reacting_bonds": ["Si–C 1.89 Å, order 1.03"], "charges_e": ["Si +0.34"], "dipole_D": 0.4, "symmetry_number": 2}, "MoO(CH2SiH2CH2SiH2F)F3": {"search": "This form is from a further search, which drew its ligands' loose donor atoms to the metal. It's 8 kJ/mol under the first search's in ωB97M-V, from which the path was sought.", "spin": "singlet", "reacting_bonds": ["Mo–C 2.12 Å, order 1.03", "Si–F 1.64 Å, order 0.93"], "charges_e": ["Mo +1.00", "Si +0.44"], "dipole_D": 3.57, "symmetry_number": 1}}, "the_parted_bond_in_the_product": "Mo–F 2.61 Å, order 0.13", "reaction_enthalpy_at_298_K_kJ_mol": {"ωB97M-V": -125.3, "PW6B95-D3(BJ)": -122.6, "PBE0-D3(BJ)": -113.3, "r²SCAN-D4": -111.1, "CCSD(T)": -133.4, "range": "22.3 kJ/mol, 18% of their mean size", "signs": "agree"}, "of_which_zero_point_kJ_mol": 7.5, "reaction_entropy_at_298_K_J_mol_K": -158.0, "ωB97M-V_reaction_free_energy_at_1_bar_kJ_mol": {"100 °C": -65.8, "200 °C": -49.4, "300 °C": -33.1, "400 °C": -16.9}, "paths": [{"whole_spin": "singlet", "tries": 128, "path": "The lowest found. A lower one may exist.", "stages": [{"repeated": "So it was repeated in ωB97X-V, which gave any structure and vibrations here. ", "saddle_between": "the reactants' complex and the product, by descents on the potential, whose saddle is like this one", "imaginary_mode_cm-1": "209i", "enthalpy_over_the_free_reactants_at_298_K_kJ_mol": {"ωB97M-V": 83.5, "PW6B95-D3(BJ)": 81.3, "PBE0-D3(BJ)": 87.5, "r²SCAN-D4": 87.4, "CCSD(T)": 76.9, "range": "10.6 kJ/mol, 13% of their mean size", "signs": "agree"}, "of_which_zero_point_kJ_mol": 2.4, "entropy_at_298_K_J_mol_K": -167.2, "parting": ["Mo–F 2.15 Å, order 0.33", "Si–C 2.24 Å, order 0.47"], "forming": ["Mo–C 2.25 Å, order 0.74", "Si–F 1.82 Å, order 0.58"], "charge_on_the_first_reactants_atoms_e": -0.07, "structure_Å": "Mo 0.00 0.00 0.00; F 1.08 0.80 -1.26; F -0.99 -1.28 0.87; F -0.55 -1.19 -1.70; F -1.48 0.94 -0.52; O 0.56 0.79 1.33; C 1.57 -1.61 -0.07; H 2.25 -0.76 0.11; H 1.39 -2.11 0.90; Si 2.98 -2.72 -0.79; H 3.65 -1.97 -1.87; H 3.93 -2.97 0.32; C 1.84 -4.03 -1.37; H 1.54 -4.69 -0.54; H 2.12 -4.63 -2.26; Si 0.49 -2.69 -1.71; H 0.87 -2.32 -3.09; H -0.75 -3.43 -1.34"}], "lowest_complexes_found": [{"what": "the reactants' complex", "enthalpy_over_the_free_reactants_at_298_K_kJ_mol": {"ωB97M-V": -25.4, "PW6B95-D3(BJ)": -29.5, "PBE0-D3(BJ)": -24.3, "r²SCAN-D4": -25.7, "range": "5.2 kJ/mol, 20% of their mean size", "signs": "agree"}, "entropy_at_298_K_J_mol_K": -156.8, "parting": ["Mo–F 1.85 Å, order 0.84", "Si–C 1.88 Å, order 1.07"], "forming": ["Mo–C 4.11 Å, order 0.00", "Si–F 3.09 Å, order 0.00"], "other_bonds_between_the_two": ["Mo–Si 3.50 Å, order 0.12", "Mo–H 2.29 Å, order 0.18"], "charge_on_the_first_reactants_atoms_e": -0.03}]}], "rates": {"°C": [100, 200, 300, 400], "log10_rate_constant_cm3_per_molecule_and_s": {"ωB97M-V": [-26.9, -24.2, -22.5, -21.2], "PW6B95-D3(BJ)": [-26.6, -24.0, -22.3, -21.0], "PBE0-D3(BJ)": [-27.4, -24.7, -22.8, -21.5], "r²SCAN-D4": [-27.4, -24.7, -22.8, -21.5], "CCSD(T)": [-25.9, -23.5, -21.9, -20.7], "range": [1.5, 1.2, 0.9, 0.8]}, "ωB97M-V_log10_chance_per_collision": [-17.3, -14.7, -13.0, -11.8], "ωB97M-V_limited_at_300_°C_by": "a saddle", "ωB97M-V_tunnelling_factor_at_the_highest_saddle": [1.0, 1.0, 1.0, 1.0]}, "doubts": ["Some of these results are doubtful; see the notes after them."], "notes_on_the_results": {"doubts": ["In the product the new group has bent back and binds the metal again (Mo–F 2.61 Å, order 0.13), which lowers its enthalpy and entropy. A surface may not allow that, unless it's by a neighbouring group of the site itself."]}, "run_times": ["search over shapes, conformers and spins, with the learned potential OrbMol-v2, 3 runs (6 to 18 atoms): 22 to 77 s each on 4 vCPUs (AMD EPYC).", "ωB97X-D3(BJ) relaxations and vibrations, and single points in four functionals, in PySCF (6 atoms): 175 s on 8 vCPUs (AMD EPYC).", "ωB97X-D3(BJ) relaxations and vibrations, and single points in four functionals, in PySCF (12 atoms): 348 s on 4 vCPUs (AMD EPYC).", "ωB97X-D3(BJ) relaxations and vibrations, and single points in four functionals, in PySCF, 3 runs (18 atoms): 1,036 to 2,136 s each on 16 vCPUs (AMD EPYC).", "search for a reaction's path, with the learned potential OrbMol-v2, 2 runs (18 atoms): 453 to 491 s each on 16 vCPUs (AMD EPYC).", "ωB97X-D3(BJ) saddle search and vibrations, and single points in four functionals, in PySCF (18 atoms): 1,439 s on 16 vCPUs (AMD EPYC).", "ωB97X-V saddle search and vibrations, and single points in four functionals, in PySCF (18 atoms): 1,698 s on 32 vCPUs (AMD EPYC).", "ωB97X-D3(BJ) relaxation of a complex, its vibrations, and single points in four functionals, in PySCF (18 atoms): 987 s on 16 vCPUs (AMD EPYC).", "CCSD(T) in a triple-zeta basis, and MP2 in that and a quadruple-zeta one, in PySCF, 2 runs (18 atoms): 9,239 to 9,605 s each on 32 vCPUs (AMD EPYC, Intel Xeon).", "CCSD(T) in a triple-zeta basis, and MP2 in that and a quadruple-zeta one, in PySCF, 2 runs (6 to 12 atoms): 430 to 485 s each on 8 vCPUs (AMD EPYC, Intel Xeon).", "search for forms with a further donor on the metal, with the learned potential OrbMol-v2 (18 atoms): 53 s on 8 vCPUs (Intel Xeon)."]}